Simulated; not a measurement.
{"formula": "La5BiS4", "space_group": "I4/mmm", "property": "orbital make-up of the electronic states", "method": {"name": "r²SCAN+rVV10, with Löwdin's projections of the states", "program": "our DFT code", "known_error": "In our tests on 61 crystals, our DFT code and VASP agreed within 0.05 eV on a centre and 1 point on a share nine times in ten, but another choice of orbitals often changes a share by 10 to 60% of itself, and typically moves a centre by 0.1 eV, or by 0.3 for an early metal's d and 0.7 for a metal's p."}, "notes": ["Our DFT code projects the states on free atoms' orbitals, made orthogonal by Löwdin's method, and our own script averages over energy, so counts and shares are approximate.", "A shell's centre is the mean energy of the middle 80% of its filled states, over all its element's atoms, and its marks are the means around their 10% and 90% points. Its count includes its share of the bonds, so a formally empty shell has one too.", "Energies are from the Fermi level, and states are counted down to −12 eV, or −17 for La 5d, Bi 6s, Bi 6p and S 3p. A shell may have gaps between its marks, so its centre is a mean and needn't be a level. Weight in a distant band can pull a mark far out, and the centre too.", "Densities of states are of both spins, and are converged to about 5%, except beside narrow peaks and in dips. Those at the Fermi level are averaged over about 0.1 eV, so beside a steep edge they take in its tail.", "The rest of the states lies in shells that aren't named, such as most elements' outer s, or in no orbital, as between the atoms. Most metals' empty p shells aren't projected on, so their neighbours' counts and shares take in part of that weight.", "The d shell of La is wide enough to take in part of the neighbours' states, so its weight in the filled states and at the Fermi level can be too high.", "The f shell of La is empty in the free atom, so its count is mixed in from other states, and its weight in the filled states and at the Fermi level depends much on the projection.", "These states are calculated without spin–orbit coupling, which would split Bi 6p."], "values": {"filled_shells": {"La 5d": {"electrons_per_atom": 2.1, "centre_eV": null, "lower_mark_eV": null, "upper_mark_eV": -0.3}, "La 4f": {"electrons_per_atom": 0.2, "centre_eV": -2.22, "lower_mark_eV": -4.8, "upper_mark_eV": -0.1}, "Bi 6s": {"electrons_per_atom": 1.4, "centre_eV": -10.96, "lower_mark_eV": -11.4, "upper_mark_eV": -10.3}, "Bi 6p": {"electrons_per_atom": 3.4, "centre_eV": -2.5, "lower_mark_eV": -3.6, "upper_mark_eV": -1.6}, "S 3p": {"electrons_per_atom": 4.5, "centre_eV": -4.55, "lower_mark_eV": -5.3, "upper_mark_eV": -4.0}}, "states_at_the_fermi_level_per_eV_per_atom": 0.48, "mean_states_per_eV_per_atom_in_ranges_from_the_fermi_level": {"−1.5 to 0 eV": 0.28, "−0.3 to 0 eV": 0.44, "0 to 0.3 eV": 0.57, "0 to 1.5 eV": 1.2}, "shares_at_the_fermi_level_percent": {"La 5d": 70, "La 4f": 18, "S 3p": 5, "Bi 6p": 2, "the rest": 5}, "states_at_the_fermi_level_per_eV_per_atom_of_its_element": {"La 5d": 0.68, "La 4f": 0.17, "Bi 6s": 0.002, "Bi 6p": 0.09, "S 3p": 0.06}}, "structure": {"cell": {"a": 4.285, "c": 30.105}, "sites": [["La", "2a", 0, 0, 0], ["La", "4e", 0, 0, 0.2013], ["La", "4e", 0, 0, 0.3934], ["Bi", "2b", 0, 0, 0.5], ["S", "4e", 0, 0, 0.1026], ["S", "4e", 0, 0, 0.2977]], "relaxed_in": "r²SCAN+rVV10", "starting_structure": "a guess, made by putting other elements into a known structure and scaling its cell"}, "ground_state": {"method": "r²SCAN+rVV10", "program": "our DFT code", "energy_above_hull_meV_per_atom": 102, "magnetic_order": "none"}, "notes_on_the_results": {"notes": ["Part of La 5d lies far down, among the s bands, which pull its lower mark down to −9.2 eV, and can pull its centre too, which comes out at −3.19 eV, so neither is given as a value.", "Within 1.5 eV of the Fermi level the density of states, per eV and atom and averaged over about 0.1 eV, is highest (4.91) at the upper end of that range. Within 1.5 eV of the Fermi level it is lowest (0.11) at the lower end of that range."]}, "run_times": {"this_property": ["Our DFT code, r²SCAN+rVV10 single point with density of states (10 atoms, 9×9×9 k-mesh, 16×16×16 k-mesh for the density of states): 52 s on 16 vCPUs (AMD EPYC)."]}}